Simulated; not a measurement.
{"series": "Reactions of TiBr4 in the gas: exchange at Ti–Br", "what_changes": "the other molecule", "about": "These values are gathered from the members' own records, and the series may have further members that aren't given here. A pair of members is compared in the methods that have both. The methods disagree on it if two put it in opposite orders, each by more than any stated margin, and it's otherwise too close to tell if one is within that margin. Signs are counted likewise. A percentage is null where the mean size is within the margin. Agreement between methods doesn't show that they're right.", "quantities": [{"quantity": "the reaction's enthalpy at 298 K, in kJ/mol", "methods_and_checks": ["Single points in def2-TZVPD in PySCF, on ωB97X-D3(BJ) structures (or in a few cases ωB97X-V's) that the learned potential OrbMol-v2 proposed, with harmonic thermal terms. Each is one reaction of free molecules in the gas, which was listed by rule, and the pair may react faster in another way. Against measurements on small molecules, ωB97M-V missed three of our five marks. Its reaction enthalpies are off by 7 kJ/mol on average (8%) in 27 cases with no transition metal, which passed, and by 20 (24%) in 14 with one, which missed. Its 16 rates of abstraction are off threefold on average, which passed. Its 12 other rates are off twentyfold, and their changes between like cases by 106%, which missed. The worst are its only two of transition metals: Ti(NMe2)4 with NH3 is ten million times too slow, for no known reason, and Fe(CO)4 with H2, which changes spin, 20,000 times too fast. Its 20 activation energies are off by 7 kJ/mol (42%), which missed. In that order CCSD(T), which lacks that Ti case, is off by 6%, 16%, elevenfold, eightfold and 21%. Four more cases have no calculated rate. Nearly all the rates are of silanes and germanes, and none is of Mo, W, Ru, Rh or Ir, nor of an exchange between centres, a silylation, an addition to an oxo or a transfer of O."], "members": [{"member": "TiBr4 + (CH3)2NNH2 → Ti(CH3N(CH3)NH)Br3 + HBr", "ωB97M-V": -17.2, "PW6B95-D3(BJ)": -8.0, "PBE0-D3(BJ)": -8.1, "r²SCAN-D4": -2.6}, {"member": "TiBr4 + (CH3)3CNH2 → Ti((CH3)3CNH)Br3 + HBr", "ωB97M-V": 28.5, "PW6B95-D3(BJ)": 38.0, "PBE0-D3(BJ)": 35.9, "r²SCAN-D4": 41.8}, {"member": "TiBr4 + Al(C2H5)3 → Ti(C2H5)Br3 + Al(C2H5)2Br", "note": "Its own record has doubts.", "ωB97M-V": -39.7, "PW6B95-D3(BJ)": -29.1, "PBE0-D3(BJ)": -29.6, "r²SCAN-D4": -22.4}, {"member": "TiBr4 + Al(CH3)2Cl → TiBr3Cl + Al(CH3)2Br", "ωB97M-V": 0.2, "PW6B95-D3(BJ)": 2.7, "PBE0-D3(BJ)": 1.0, "r²SCAN-D4": 1.7}, {"member": "TiBr4 + Al(CH3)3 → Ti(CH3)Br3 + Al(CH3)2Br", "note": "Its own record has doubts.", "ωB97M-V": -23.7, "PW6B95-D3(BJ)": -11.1, "PBE0-D3(BJ)": -12.7, "r²SCAN-D4": -6.4}, {"member": "TiBr4 + Al(N(CH3)2)3 → Ti(N(CH3)2)Br3 + Al(N(CH3)2)2Br", "ωB97M-V": -58.4, "PW6B95-D3(BJ)": -50.8, "PBE0-D3(BJ)": -55.8, "r²SCAN-D4": -49.1}, {"member": "TiBr4 + AlCl3 → TiBr3Cl + AlBrCl2", "ωB97M-V": 0.6, "PW6B95-D3(BJ)": 2.7, "PBE0-D3(BJ)": 1.3, "r²SCAN-D4": 2.2}, {"member": "TiBr4 + AlH(CH3)2 → TiHBr3 + Al(CH3)2Br", "ωB97M-V": -9.9, "PW6B95-D3(BJ)": 6.7, "PBE0-D3(BJ)": 5.9, "r²SCAN-D4": 14.1}, {"member": "TiBr4 + AlH3 → TiHBr3 + AlH2Br", "ωB97M-V": 0.0, "PW6B95-D3(BJ)": 16.1, "PBE0-D3(BJ)": 15.8, "r²SCAN-D4": 23.4}, {"member": "TiBr4 + AlI3 → TiBr3I + AlBrI2", "note": "Its own record has doubts.", "ωB97M-V": 2.3, "PBE0-D3(BJ)": 1.9, "r²SCAN-D4": 0.7}, {"member": "TiBr4 + BCl3 → TiBr3Cl + BBrCl2", "ωB97M-V": 11.2, "PW6B95-D3(BJ)": 13.4, "PBE0-D3(BJ)": 12.2, "r²SCAN-D4": 11.8}, {"member": "TiBr4 + BH3 → TiHBr3 + BH2Br", "ωB97M-V": 73.3, "PW6B95-D3(BJ)": 87.0, "PBE0-D3(BJ)": 85.4, "r²SCAN-D4": 95.4}, {"member": "TiBr4 + CH3C(O)OH → Ti(CH3C(O)O)Br3 + HBr", "ωB97M-V": 3.6, "PW6B95-D3(BJ)": 10.7, "PBE0-D3(BJ)": 13.2, "r²SCAN-D4": 5.3}, {"member": "TiBr4 + CH3CH(CH3)OH → Ti(CH3CH(CH3)O)Br3 + HBr", "ωB97M-V": -33.0, "PW6B95-D3(BJ)": -23.2, "PBE0-D3(BJ)": -23.7, "r²SCAN-D4": -25.1}, {"member": "TiBr4 + CH3CH2OH → Ti(CH3CH2O)Br3 + HBr", "ωB97M-V": -29.0, "PW6B95-D3(BJ)": -19.7, "PBE0-D3(BJ)": -19.9, "r²SCAN-D4": -22.0}, {"member": "TiBr4 + CH3OH → Ti(CH3O)Br3 + HBr", "ωB97M-V": -25.2, "PW6B95-D3(BJ)": -16.0, "PBE0-D3(BJ)": -15.7, "r²SCAN-D4": -18.6}, {"member": "TiBr4 + CH3SH → Ti(CH3S)Br3 + HBr", "ωB97M-V": 42.6, "PW6B95-D3(BJ)": 42.4, "PBE0-D3(BJ)": 41.8, "r²SCAN-D4": 44.3}, {"member": "TiBr4 + Ga(CH3)3 → Ti(CH3)Br3 + Ga(CH3)2Br", "ωB97M-V": -11.4, "PW6B95-D3(BJ)": -0.8, "PBE0-D3(BJ)": -1.7, "r²SCAN-D4": 4.6}, {"member": "TiBr4 + GeH4 → TiHBr3 + GeH3Br", "ωB97M-V": 88.1, "PW6B95-D3(BJ)": 103.6, "PBE0-D3(BJ)": 103.6, "r²SCAN-D4": 115.8}, {"member": "TiBr4 + H2O2 → Ti(OOH)Br3 + HBr", "ωB97M-V": -13.4, "PW6B95-D3(BJ)": -4.1, "PBE0-D3(BJ)": -2.9, "r²SCAN-D4": -16.7}, {"member": "TiBr4 + HCOOH → Ti(HCOO)Br3 + HBr", "ωB97M-V": 18.8, "PW6B95-D3(BJ)": 25.8, "PBE0-D3(BJ)": 28.9, "r²SCAN-D4": 20.6}, {"member": "TiBr4 + HCl → TiBr3Cl + HBr", "ωB97M-V": -1.2, "PW6B95-D3(BJ)": 1.7, "PBE0-D3(BJ)": 1.4, "r²SCAN-D4": -0.2}, {"member": "TiBr4 + HI → TiBr3I + HBr", "note": "Its own record has doubts.", "ωB97M-V": 13.1, "PBE0-D3(BJ)": 8.6, "r²SCAN-D4": 10.9}, {"member": "TiBr4 + HN(CH3)2 → Ti(N(CH3)2)Br3 + HBr", "ωB97M-V": 21.3, "PW6B95-D3(BJ)": 30.8, "PBE0-D3(BJ)": 28.7, "r²SCAN-D4": 31.6}, {"member": "TiBr4 + In(CH3)3 → Ti(CH3)Br3 + In(CH3)2Br", "note": "Its own record has doubts.", "ωB97M-V": -29.6, "PW6B95-D3(BJ)": -20.0, "PBE0-D3(BJ)": -20.8, "r²SCAN-D4": -16.1}, {"member": "TiBr4 + N2H4 → Ti(NH2NH)Br3 + HBr", "note": "Its own record has doubts.", "ωB97M-V": -8.8, "PW6B95-D3(BJ)": 1.1, "PBE0-D3(BJ)": -0.3, "r²SCAN-D4": 2.2}, {"member": "TiBr4 + PH3 → Ti(PH2)Br3 + HBr", "ωB97M-V": 112.7, "PW6B95-D3(BJ)": 117.7, "PBE0-D3(BJ)": 113.9, "r²SCAN-D4": 122.4}, {"member": "TiBr4 + Si2Cl6 → Ti(SiCl3)Br3 + SiBrCl3", "ωB97M-V": 55.9, "PW6B95-D3(BJ)": 69.5, "PBE0-D3(BJ)": 73.9, "r²SCAN-D4": 86.9}, {"member": "TiBr4 + Si2H6 → Ti(SiH3)Br3 + SiH3Br", "ωB97M-V": 55.3, "PW6B95-D3(BJ)": 73.0, "PBE0-D3(BJ)": 76.8, "r²SCAN-D4": 91.8}, {"member": "TiBr4 + Si2H6 → TiHBr3 + SiH3SiH2Br", "ωB97M-V": 76.5, "PW6B95-D3(BJ)": 93.2, "PBE0-D3(BJ)": 92.2, "r²SCAN-D4": 103.9}, {"member": "TiBr4 + SiCl4 → TiBr3Cl + SiBrCl3", "ωB97M-V": 6.5, "PW6B95-D3(BJ)": 8.2, "PBE0-D3(BJ)": 6.8, "r²SCAN-D4": 7.8}, {"member": "TiBr4 + SiH(CH3)3 → TiHBr3 + SiBr(CH3)3", "ωB97M-V": 49.3, "PW6B95-D3(BJ)": 68.3, "PBE0-D3(BJ)": 65.9, "r²SCAN-D4": 76.8}, {"member": "TiBr4 + SiH2Cl2 → Ti(SiHCl2)Br3 + HBr", "ωB97M-V": 144.9, "PW6B95-D3(BJ)": 153.6, "PBE0-D3(BJ)": 150.9, "r²SCAN-D4": 171.9}, {"member": "TiBr4 + SiH2Cl2 → TiBr3Cl + SiH2BrCl", "ωB97M-V": 4.6, "PW6B95-D3(BJ)": 6.6, "PBE0-D3(BJ)": 5.0, "r²SCAN-D4": 5.6}, {"member": "TiBr4 + SiH2Cl2 → TiHBr3 + SiHBrCl2", "note": "Its own record has doubts.", "ωB97M-V": 73.6, "PW6B95-D3(BJ)": 90.8, "PBE0-D3(BJ)": 89.4, "r²SCAN-D4": 99.4}, {"member": "TiBr4 + SiH2I2 → TiBr3I + SiH2BrI", "note": "Its own record has doubts.", "ωB97M-V": 2.0, "PBE0-D3(BJ)": 1.5, "r²SCAN-D4": 1.2}, {"member": "TiBr4 + SiH3N(CH3)2 → Ti(N(CH3)2)Br3 + SiH3Br", "ωB97M-V": -14.9, "PW6B95-D3(BJ)": -8.6, "PBE0-D3(BJ)": -12.1, "r²SCAN-D4": -7.4}, {"member": "TiBr4 + SiH4 → Ti(SiH3)Br3 + HBr", "ωB97M-V": 144.8, "PW6B95-D3(BJ)": 157.1, "PBE0-D3(BJ)": 153.5, "r²SCAN-D4": 174.0}, {"member": "TiBr4 + SiHCl3 → Ti(SiCl3)Br3 + HBr", "ωB97M-V": 143.2, "PW6B95-D3(BJ)": 150.1, "PBE0-D3(BJ)": 147.4, "r²SCAN-D4": 168.2}, {"member": "TiBr4 + TiCl4 → TiBr3Cl + TiBrCl3", "ωB97M-V": 0.1, "PW6B95-D3(BJ)": 0.4, "PBE0-D3(BJ)": 0.2, "r²SCAN-D4": -0.1}, {"member": "TiBr4 + Zn(C2H5)2 → Ti(C2H5)Br3 + Zn(C2H5)Br", "note": "Its own record has doubts.", "ωB97M-V": -41.2, "PW6B95-D3(BJ)": -30.8, "PBE0-D3(BJ)": -31.1, "r²SCAN-D4": -21.4}], "agreement": {"margin": 4.0, "all methods": {"on_each_member's_sign": {"agree": 28, "disagree": 2, "too_close_to_tell": 11}, "on_each_pair's_order": {"agree": 700, "disagree": 19, "too_close_to_tell": 101}}, "PBE0-D3(BJ) against ωB97M-V": {"on_each_member's_sign": {"agree": 29, "disagree": 1, "too_close_to_tell": 11}, "on_each_pair's_order": {"agree": 727, "disagree": 9, "too_close_to_tell": 84}, "mean_difference": 7.61, "mean_absolute_difference_as_percent_of_the_mean_size": 21.2, "mean_absolute_difference_in_changes_between_members_as_percent_of_their_mean_size": 12.7}, "r²SCAN-D4 against ωB97M-V": {"on_each_member's_sign": {"agree": 29, "disagree": 2, "too_close_to_tell": 10}, "on_each_pair's_order": {"agree": 709, "disagree": 16, "too_close_to_tell": 95}, "mean_difference": 12.5, "mean_absolute_difference_as_percent_of_the_mean_size": 34.5, "mean_absolute_difference_in_changes_between_members_as_percent_of_their_mean_size": 23.2}, "PW6B95-D3(BJ) against ωB97M-V": {"on_each_member's_sign": {"agree": 29, "disagree": 1, "too_close_to_tell": 8}, "on_each_pair's_order": {"agree": 638, "disagree": 4, "too_close_to_tell": 61}, "mean_difference": 9.21, "mean_absolute_difference_as_percent_of_the_mean_size": 23.2, "mean_absolute_difference_in_changes_between_members_as_percent_of_their_mean_size": 10.1}}}, {"quantity": "the enthalpy of the fastest path's highest saddle over the free reactants at 298 K, in kJ/mol", "methods_and_checks": ["Single points in def2-TZVPD in PySCF, on ωB97X-D3(BJ) structures (or in a few cases ωB97X-V's) that the learned potential OrbMol-v2 proposed, with harmonic thermal terms. Each is one reaction of free molecules in the gas, which was listed by rule, and the pair may react faster in another way. Against measurements on small molecules, ωB97M-V missed three of our five marks. Its reaction enthalpies are off by 7 kJ/mol on average (8%) in 27 cases with no transition metal, which passed, and by 20 (24%) in 14 with one, which missed. Its 16 rates of abstraction are off threefold on average, which passed. Its 12 other rates are off twentyfold, and their changes between like cases by 106%, which missed. The worst are its only two of transition metals: Ti(NMe2)4 with NH3 is ten million times too slow, for no known reason, and Fe(CO)4 with H2, which changes spin, 20,000 times too fast. Its 20 activation energies are off by 7 kJ/mol (42%), which missed. In that order CCSD(T), which lacks that Ti case, is off by 6%, 16%, elevenfold, eightfold and 21%. Four more cases have no calculated rate. Nearly all the rates are of silanes and germanes, and none is of Mo, W, Ru, Rh or Ir, nor of an exchange between centres, a silylation, an addition to an oxo or a transfer of O."], "members": [{"member": "TiBr4 + (CH3)2NNH2 → Ti(CH3N(CH3)NH)Br3 + HBr", "ωB97M-V": 1.9, "PW6B95-D3(BJ)": 4.0, "PBE0-D3(BJ)": -7.2, "r²SCAN-D4": -4.1}, {"member": "TiBr4 + (CH3)3CNH2 → Ti((CH3)3CNH)Br3 + HBr", "ωB97M-V": 50.0, "PW6B95-D3(BJ)": 49.7, "PBE0-D3(BJ)": 37.8, "r²SCAN-D4": 39.6}, {"member": "TiBr4 + Al(C2H5)3 → Ti(C2H5)Br3 + Al(C2H5)2Br", "note": "Its own record has doubts.", "ωB97M-V": -17.7, "PW6B95-D3(BJ)": -29.7, "PBE0-D3(BJ)": -22.8, "r²SCAN-D4": -7.1}, {"member": "TiBr4 + Al(CH3)3 → Ti(CH3)Br3 + Al(CH3)2Br", "note": "Its own record has doubts.", "ωB97M-V": -8.5, "PW6B95-D3(BJ)": -14.2, "PBE0-D3(BJ)": -12.5, "r²SCAN-D4": 2.1}, {"member": "TiBr4 + BCl3 → TiBr3Cl + BBrCl2", "ωB97M-V": 46.2, "PW6B95-D3(BJ)": 42.6, "PBE0-D3(BJ)": 40.7, "r²SCAN-D4": 48.5}, {"member": "TiBr4 + CH3C(O)OH → Ti(CH3C(O)O)Br3 + HBr", "ωB97M-V": 6.5, "PW6B95-D3(BJ)": 10.1, "PBE0-D3(BJ)": 8.9, "r²SCAN-D4": 6.8}, {"member": "TiBr4 + CH3CH(CH3)OH → Ti(CH3CH(CH3)O)Br3 + HBr", "ωB97M-V": 10.8, "PW6B95-D3(BJ)": 13.3, "PBE0-D3(BJ)": 5.1, "r²SCAN-D4": 1.3}, {"member": "TiBr4 + CH3CH2OH → Ti(CH3CH2O)Br3 + HBr", "ωB97M-V": 14.6, "PW6B95-D3(BJ)": 16.8, "PBE0-D3(BJ)": 9.3, "r²SCAN-D4": 4.9}, {"member": "TiBr4 + CH3OH → Ti(CH3O)Br3 + HBr", "ωB97M-V": 21.1, "PW6B95-D3(BJ)": 23.4, "PBE0-D3(BJ)": 15.8, "r²SCAN-D4": 10.6}, {"member": "TiBr4 + CH3SH → Ti(CH3S)Br3 + HBr", "ωB97M-V": 78.7, "PW6B95-D3(BJ)": 67.9, "PBE0-D3(BJ)": 57.9, "r²SCAN-D4": 60.4}, {"member": "TiBr4 + Ga(CH3)3 → Ti(CH3)Br3 + Ga(CH3)2Br", "ωB97M-V": 5.4, "PW6B95-D3(BJ)": 3.6, "PBE0-D3(BJ)": 6.8, "r²SCAN-D4": 18.5}, {"member": "TiBr4 + GeH4 → TiHBr3 + GeH3Br", "ωB97M-V": 136.0, "PW6B95-D3(BJ)": 128.3, "PBE0-D3(BJ)": 124.3, "r²SCAN-D4": 135.4}, {"member": "TiBr4 + H2O2 → Ti(OOH)Br3 + HBr", "ωB97M-V": 19.6, "PW6B95-D3(BJ)": 18.9, "PBE0-D3(BJ)": 13.4, "r²SCAN-D4": -2.9}, {"member": "TiBr4 + HCl → TiBr3Cl + HBr", "ωB97M-V": 59.8, "PW6B95-D3(BJ)": 51.4, "PBE0-D3(BJ)": 42.4, "r²SCAN-D4": 39.7}, {"member": "TiBr4 + HI → TiBr3I + HBr", "note": "Its own record has doubts.", "ωB97M-V": 72.7, "PW6B95-D3(BJ)": 54.6, "PBE0-D3(BJ)": 47.0, "r²SCAN-D4": 50.2}, {"member": "TiBr4 + HN(CH3)2 → Ti(N(CH3)2)Br3 + HBr", "ωB97M-V": 40.2, "PW6B95-D3(BJ)": 44.1, "PBE0-D3(BJ)": 28.9, "r²SCAN-D4": 27.0}, {"member": "TiBr4 + In(CH3)3 → Ti(CH3)Br3 + In(CH3)2Br", "note": "Its own record has doubts.", "ωB97M-V": 4.1, "PW6B95-D3(BJ)": -3.3, "PBE0-D3(BJ)": 2.0, "r²SCAN-D4": 4.2}, {"member": "TiBr4 + N2H4 → Ti(NH2NH)Br3 + HBr", "note": "Its own record has doubts.", "ωB97M-V": -11.4, "PW6B95-D3(BJ)": -7.0, "PBE0-D3(BJ)": -23.9, "r²SCAN-D4": -26.4}, {"member": "TiBr4 + PH3 → Ti(PH2)Br3 + HBr", "ωB97M-V": 150.9, "PW6B95-D3(BJ)": 141.0, "PBE0-D3(BJ)": 127.9, "r²SCAN-D4": 137.1}, {"member": "TiBr4 + Si2Cl6 → Ti(SiCl3)Br3 + SiBrCl3", "ωB97M-V": 220.9, "PW6B95-D3(BJ)": 185.5, "PBE0-D3(BJ)": 207.3, "r²SCAN-D4": 230.6}, {"member": "TiBr4 + Si2H6 → Ti(SiH3)Br3 + SiH3Br", "ωB97M-V": 157.7, "PW6B95-D3(BJ)": 135.4, "PBE0-D3(BJ)": 145.0, "r²SCAN-D4": 166.1}, {"member": "TiBr4 + Si2H6 → TiHBr3 + SiH3SiH2Br", "ωB97M-V": 115.1, "PW6B95-D3(BJ)": 104.8, "PBE0-D3(BJ)": 100.8, "r²SCAN-D4": 114.0}, {"member": "TiBr4 + SiCl4 → TiBr3Cl + SiBrCl3", "ωB97M-V": 126.6, "PW6B95-D3(BJ)": 113.1, "PBE0-D3(BJ)": 113.6, "r²SCAN-D4": 125.1}, {"member": "TiBr4 + SiH(CH3)3 → TiHBr3 + SiBr(CH3)3", "ωB97M-V": 89.9, "PW6B95-D3(BJ)": 83.9, "PBE0-D3(BJ)": 79.4, "r²SCAN-D4": 93.5}, {"member": "TiBr4 + SiH2Cl2 → Ti(SiHCl2)Br3 + HBr", "ωB97M-V": 192.2, "PW6B95-D3(BJ)": 180.8, "PBE0-D3(BJ)": 170.9, "r²SCAN-D4": 187.4}, {"member": "TiBr4 + SiH2Cl2 → TiBr3Cl + SiH2BrCl", "ωB97M-V": 104.1, "PW6B95-D3(BJ)": 92.9, "PBE0-D3(BJ)": 92.4, "r²SCAN-D4": 101.6}, {"member": "TiBr4 + SiH2Cl2 → TiHBr3 + SiHBrCl2", "note": "Its own record has doubts.", "ωB97M-V": 112.3, "PW6B95-D3(BJ)": 100.0, "PBE0-D3(BJ)": 94.0, "r²SCAN-D4": 104.7}, {"member": "TiBr4 + SiH2I2 → TiBr3I + SiH2BrI", "note": "Its own record has doubts.", "ωB97M-V": 104.5, "PW6B95-D3(BJ)": 85.2, "PBE0-D3(BJ)": 86.5, "r²SCAN-D4": 101.1}, {"member": "TiBr4 + SiH3N(CH3)2 → Ti(N(CH3)2)Br3 + SiH3Br", "ωB97M-V": 39.4, "PW6B95-D3(BJ)": 34.0, "PBE0-D3(BJ)": 33.8, "r²SCAN-D4": 46.9}, {"member": "TiBr4 + SiH4 → Ti(SiH3)Br3 + HBr", "ωB97M-V": 187.7, "PW6B95-D3(BJ)": 181.6, "PBE0-D3(BJ)": 170.1, "r²SCAN-D4": 186.2}, {"member": "TiBr4 + SiHCl3 → Ti(SiCl3)Br3 + HBr", "ωB97M-V": 203.6, "PW6B95-D3(BJ)": 190.3, "PBE0-D3(BJ)": 181.5, "r²SCAN-D4": 199.1}, {"member": "TiBr4 + TiCl4 → TiBr3Cl + TiBrCl3", "ωB97M-V": 14.4, "PW6B95-D3(BJ)": 3.0, "PBE0-D3(BJ)": 10.3, "r²SCAN-D4": 18.5}, {"member": "TiBr4 + Zn(C2H5)2 → Ti(C2H5)Br3 + Zn(C2H5)Br", "note": "Its own record has doubts.", "ωB97M-V": -1.2, "PW6B95-D3(BJ)": -13.5, "PBE0-D3(BJ)": -5.7, "r²SCAN-D4": 5.7}], "agreement": {"margin": 4.0, "all methods": {"on_each_member's_sign": {"agree": 25, "disagree": 1, "too_close_to_tell": 7}, "on_each_pair's_order": {"agree": 462, "disagree": 31, "too_close_to_tell": 35}}, "PW6B95-D3(BJ) against ωB97M-V": {"on_each_member's_sign": {"agree": 28, "disagree": 0, "too_close_to_tell": 5}, "on_each_pair's_order": {"agree": 497, "disagree": 4, "too_close_to_tell": 27}, "mean_difference": -7.75, "mean_absolute_difference_as_percent_of_the_mean_size": 12.3, "mean_absolute_difference_in_changes_between_members_as_percent_of_their_mean_size": 11.9}, "PBE0-D3(BJ) against ωB97M-V": {"on_each_member's_sign": {"agree": 30, "disagree": 0, "too_close_to_tell": 3}, "on_each_pair's_order": {"agree": 499, "disagree": 0, "too_close_to_tell": 29}, "mean_difference": -11.1, "mean_absolute_difference_as_percent_of_the_mean_size": 15.4, "mean_absolute_difference_in_changes_between_members_as_percent_of_their_mean_size": 10.4}, "r²SCAN-D4 against ωB97M-V": {"on_each_member's_sign": {"agree": 28, "disagree": 0, "too_close_to_tell": 5}, "on_each_pair's_order": {"agree": 472, "disagree": 19, "too_close_to_tell": 37}, "mean_difference": -3.69, "mean_absolute_difference_as_percent_of_the_mean_size": 11.4, "mean_absolute_difference_in_changes_between_members_as_percent_of_their_mean_size": 14.4}}}]}